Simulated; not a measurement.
{"formula": "BaLa2Ge2S8", "space_group": "Cc", "property": "dielectric response", "method": {"name": "r²SCAN perturbation theory for the field, and r²SCAN+rVV10 finite displacements for the vibrations, at 0 K", "program": "dft", "known_error": "In our tests against measurements, in r²SCAN, electronic permittivities of main-group and closed-shell compounds were typically 4% too high (65 crystals), and static ones under 20 were 4% off (85, mostly measured at room temperature)."}, "notes": ["The indices and the reflectance, at normal incidence, hold well below the gap and above the vibrations, and the polarisability is by Clausius and Mossotti's relation. A single permittivity is a mean over directions, and the single index and the reflectance follow from the mean electronic permittivity. The principal indices are listed lowest first, and the birefringence is their spread.", "Tensors have x along a and y in the plane of a and b, and a Born tensor is that of the atom at its site's listed position, with a row for each direction of the field. An element's sites are numbered in the structure's order.", "The listed frequencies are harmonic, at Γ and transverse, with each degenerate set given once. Stability away from Γ wasn't calculated.", "The static permittivity is for a cell that keeps its shape, so it leaves out any part from a piezoelectric strain.", "The remaining notes are on the crystal's structure and ground state.", "The gap in r²SCAN+rVV10 is typically 20 to 30% too narrow, by our tests."], "values": {"static_permittivity": 11.7, "electronic_permittivity": 5.24, "ionic_permittivity": 6.42, "refractive_index": 2.29, "principal_refractive_indices": [2.262, 2.28, 2.326], "birefringence": 0.063, "reflectance_below_the_gap": 0.154, "electronic_polarisability_Å3_per_formula_unit": 46.8, "static_permittivity_tensor": [[11.4, 0, -0.5], [0, 11.7, 0], [-0.5, 0, 11.8]], "electronic_permittivity_tensor": [[5.16, 0, -0.1], [0, 5.2, 0], [-0.1, 0, 5.37]], "born_charges_e": [{"site": "Ba", "mean": 2.74, "tensor": [[2.84, 0.14, 0.31], [0.23, 2.66, -0.48], [0.27, -0.37, 2.72]]}, {"site": "La1", "mean": 3.93, "tensor": [[3.41, -0.02, -0.7], [-0.06, 3.92, -0.02], [-0.62, -0.06, 4.45]]}, {"site": "La2", "mean": 4.05, "tensor": [[3.98, -0.22, 0.32], [-0.43, 3.59, 0.58], [0.4, 0.57, 4.57]]}, {"site": "Ge1", "mean": 2.37, "tensor": [[2.3, -0.22, 0.12], [-0.19, 2.46, -0.38], [0.04, -0.27, 2.35]]}, {"site": "Ge2", "mean": 2.4, "tensor": [[2.32, -0.27, -0.39], [-0.28, 2.5, -0.3], [-0.44, -0.22, 2.38]]}, {"site": "S1", "mean": -1.88, "tensor": [[-1.87, 0.02, -0.53], [-0.05, -1.59, -0.35], [-0.47, -0.45, -2.19]]}, {"site": "S2", "mean": -1.99, "tensor": [[-2.27, -0.19, -0.03], [-0.15, -1.71, 0.11], [-0.01, 0.17, -2.0]]}, {"site": "S3", "mean": -1.87, "tensor": [[-1.85, 0.03, -0.09], [0.01, -1.91, 0.26], [-0.06, 0.18, -1.83]]}, {"site": "S4", "mean": -1.83, "tensor": [[-1.66, 0.17, 0.11], [0.17, -1.8, -0.11], [0.09, -0.14, -2.03]]}, {"site": "S5", "mean": -1.99, "tensor": [[-1.9, -0.08, -0.02], [-0.04, -1.85, 0.36], [-0.06, 0.27, -2.23]]}, {"site": "S6", "mean": -1.92, "tensor": [[-1.65, 0, 0.56], [0.01, -1.91, 0.39], [0.52, 0.28, -2.21]]}, {"site": "S7", "mean": -2.0, "tensor": [[-1.72, 0.3, 0.17], [0.28, -2.29, 0.06], [0.16, -0.01, -1.99]]}, {"site": "S8", "mean": -2.0, "tensor": [[-1.93, 0.05, 0.17], [0.13, -2.07, 0.3], [0.19, 0.35, -2.0]]}], "infrared_active_frequencies_cm-1": [46, 48, 59, 61, 65, 70, 72, 76, 77, 78, 82, 82, 90, 92, 98, 101, 103, 104, 106, 109, 110, 115, 116, 120, 125, 126, 133, 139, 139, 149, 153, 155, 162, 162, 166, 175, 176, 179, 180, 197, 198, 200, 204, 207, 208, 218, 223, 228, 232, 236, 239, 243, 255, 266, 267, 276, 289, 292, 308, 350, 352, 356, 358, 365, 370, 373, 379, 379, 389, 389, 395, 407, 408, 412, 414], "permittivity_that_each_adds": [0.2, 0.15, 0.12, 0.05, 0.0, 0.03, 0.01, 0.09, 0.06, 0.2, 0.0, 0.0, 0.0, 0.04, 0.17, 0.15, 0.0, 0.64, 0.2, 0.03, 0.02, 0.07, 0.15, 0.79, 0.42, 0.15, 0.07, 0.1, 0.15, 0.0, 0.0, 0.05, 0.0, 0.01, 0.0, 0.01, 0.08, 0.0, 0.02, 0.04, 0.06, 0.07, 0.04, 0.03, 0.0, 0.05, 0.04, 0.34, 0.38, 0.06, 0.22, 0.21, 0.01, 0.0, 0.04, 0.0, 0.07, 0.03, 0.01, 0.0, 0.0, 0.0, 0.02, 0.07, 0.01, 0.05, 0.04, 0.05, 0.07, 0.0, 0.0, 0.01, 0.01, 0.07, 0.04], "other_optical_frequencies_cm-1": [], "highest_polar_longitudinal_frequency_cm-1": 425}, "structure": {"cell": {"a": 15.631, "b": 9.332, "c": 10.44, "beta": 118.52}, "sites": [["Ba", "4a", 0, 0.0735, 0], ["La", "4a", 0.1746, 0.4432, 0.4849], ["La", "4a", 0.3308, 0.0963, 0.9884], ["Ge", "4a", 0.0888, 0.2669, 0.7224], ["Ge", "4a", 0.2599, 0.2366, 0.2578], ["S", "4a", 0.0034, 0.4057, 0.7897], ["S", "4a", 0.0091, 0.2712, 0.4793], ["S", "4a", 0.1091, 0.0548, 0.8222], ["S", "4a", 0.1165, 0.3358, 0.1798], ["S", "4a", 0.2393, 0.3506, 0.796], ["S", "4a", 0.2626, 0.0134, 0.19], ["S", "4a", 0.33, 0.2366, 0.5006], ["S", "4a", 0.3367, 0.3661, 0.1636]], "relaxed_in": "r²SCAN+rVV10", "starting_structure": "a guess, made by putting other elements into another crystal's structure, and relaxing or resizing it with learned potentials"}, "ground_state": {"method": "r²SCAN+rVV10", "program": "dft", "energy_above_hull_meV_per_atom": 0, "magnetic_order": "none"}, "notes_on_the_results": {"notes": ["Of the 6.42 that the ions add to the mean permittivity, 0.79 comes from the vibration at 120 cm⁻¹ (kinetic energy 30% La, 29% Ge, 25% S and 16% Ba) and 0.64 from that at 104 cm⁻¹ (36% S, 31% La and 24% Ge). The lowest vibration that adds 0.1 or more is at 46 cm⁻¹ (54% Ba, 27% S and 11% Ge), and adds 0.20. The polar vibrations' mean frequency, weighted by what each adds and taken over inverse squares, is 107 cm⁻¹.", "The lowest optical vibration's kinetic energy is 54% Ba, 27% S and 11% Ge, and the highest one's 64% S and 35% Ge."]}, "run_times": {"this_property": ["r²SCAN+rVV10 finite-difference Γ-point phonons with their ground state (26 atoms, 24 k-points): 19 min on 16 vCPUs (Intel Xeon).", "r²SCAN DFPT permittivity and Born charges with their ground state (26 atoms, 24 k-points, further k-points of its own for the field's response): 90 s on 16 vCPUs (Intel Xeon).", "Together these used 5.5 vCPU-hours."]}}